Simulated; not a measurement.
{"formula": "Sc2Rh5B2P", "space_group": "P4/mbm", "property": "orbital make-up of the electronic states", "method": {"name": "r²SCAN, with Löwdin's projections of the states", "program": "our DFT code", "known_error": "In our tests on 61 crystals, our DFT code and VASP agreed within 0.05 eV on a centre and 1 point on a share nine times in ten, but another choice of orbitals often changes a share by 10 to 60% of itself, and typically moves a centre by 0.1 eV, or by 0.3 for an early metal's d and 0.7 for a metal's p."}, "notes": ["Our DFT code projects the states on free atoms' orbitals, made orthogonal by Löwdin's method, and our own script averages over energy, so counts and shares are approximate.", "A shell's centre is the mean energy of the middle 80% of its filled states, over all its element's atoms, and its marks are the means around their 10% and 90% points. Its count includes its share of the bonds, so a formally empty shell has one too.", "Energies are from the Fermi level, and states are counted down to −12 eV, or −17 for Sc 3d, B 2p and P 3p. A shell may have gaps between its marks, so its centre is a mean and needn't be a level. Weight in a distant band can pull a mark far out, and the centre too.", "Densities of states are of both spins, and are converged to about 5%, except beside narrow peaks and in dips. Those at the Fermi level are averaged over about 0.1 eV, so beside a steep edge they take in its tail.", "The rest of the states lies in shells that aren't named, such as most elements' outer s, or in no orbital, as between the atoms. Most metals' empty p shells aren't projected on, so their neighbours' counts and shares take in part of that weight.", "The d shell of Sc is wide enough to take in part of the neighbours' states, so its weight in the filled states and at the Fermi level can be too high."], "structure": {"cell": {"a": 9.032, "c": 3.16}, "sites": [["Sc", "4g", 0.1738, 0.6738, 0], ["Rh", "2c", 0, 0.5, 0.5], ["Rh", "8j", 0.0719, 0.2117, 0.5], ["B", "4g", 0.3756, 0.8756, 0], ["P", "2a", 0, 0, 0]], "relaxed_in": "r²SCAN", "starting_structure": "a guess, made by putting other elements into another crystal's structure, and relaxing or resizing it with learned potentials"}, "values": {"filled_shells": {"Sc 3d": {"electrons_per_atom": 1.8, "centre_eV": -3.32, "lower_mark_eV": -6.7, "upper_mark_eV": -0.9}, "Rh 4d": {"electrons_per_atom": 8.2, "centre_eV": -3.6, "lower_mark_eV": -6.0, "upper_mark_eV": -1.6}, "B 2p": {"electrons_per_atom": 2.5, "centre_eV": -4.74, "lower_mark_eV": -6.7, "upper_mark_eV": -1.7}, "P 3p": {"electrons_per_atom": 3.5, "centre_eV": -5.19, "lower_mark_eV": -7.2, "upper_mark_eV": -1.6}}, "states_at_the_fermi_level_per_eV_per_atom": 0.26, "mean_states_per_eV_per_atom_in_ranges_from_the_fermi_level": {"−1.5 to 0 eV": 0.34, "−0.3 to 0 eV": 0.21, "0 to 0.3 eV": 0.41, "0 to 1.5 eV": 0.64}, "shares_at_the_fermi_level_percent": {"Rh 4d": 49, "Sc 3d": 19, "B 2p": 9, "P 3p": 8, "the rest": 16}, "states_at_the_fermi_level_per_eV_per_atom_of_its_element": {"Sc 3d": 0.24, "Rh 4d": 0.25, "B 2p": 0.11, "P 3p": 0.2}}, "ground_state": {"method": "r²SCAN", "program": "our DFT code", "energy_above_hull_meV_per_atom": 2, "magnetic_order": "none"}, "notes_on_the_results": {"notes": ["Within 1.5 eV of the Fermi level the density of states, per eV and atom and averaged over about 0.1 eV, is highest (1.10) at the upper end of that range. Within 1.5 eV of the Fermi level it is lowest (0.20) at −0.25 eV."]}, "run_times": {"this_property": ["Our DFT code, r²SCAN single point with density of states (20 atoms, 176 k-points, 1,344-point k-mesh for the density of states): 84 s on 16 vCPUs (Intel Xeon)."]}}